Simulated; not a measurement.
{"reaction": "B(CH3)3 + Si2H6 → CH3B(CH3)SiH3 + SiH3CH3", "what": "Silylation in the gas: CH3 on B changes places with SiH3 on the Si of Si2H6.", "about": "One reaction of two uncharged molecules in the gas. The first is a precursor for atomic layer or chemical vapour deposition, a fragment of one or the product of its earlier exchanges, and the other a co-reactant, etchant, by-product or radical that it may meet. Such reactions run where doses overlap, and are only analogues of those on a surface. The reaction was listed by rule, so the same pair may react faster in another way, and its molecules may never have been made. Each is taken as a monomer, though some, such as BH3 and many of Al's, dimerise. Formulas show which atoms are joined, and no multiple bonds.", "method": {"program": "PySCF 2.15.1, in Gaussian basis sets with density fitting. Elements beyond Kr have scalar-relativistic core potentials, and lighter ones no relativity.", "search": "The learned potential OrbMol-v2 searched each molecule's shapes, conformers and spins. It sought the path from random guesses with the bonds half made, and by drawing the free molecules together, and followed each saddle down on both sides. Isomers of one complex are taken to interconvert freely.", "structures": "The lowest few forms of each molecule and the lowest path's saddles were relaxed in ωB97X-D3(BJ), in def2-TZVP with def2-SVP on C and H. So were that path's intermediates, and the reactants' complex and the deepest one where the potential binds them by over 34 kJ/mol, in one whole spin. That functional also gave the harmonic vibrations (by finite differences), the dipoles, the Mayer bond orders and the Hirshfeld charges, whose free atoms are spherical, spin-restricted Hartree–Fock ones.", "energies": "Single points on those structures in def2-TZVPD, with no counterpoise correction. ωB97M-V is the main method, and each molecule has the spin that is lowest in it. Open shells are unrestricted, and so is a singlet saddle, pair's complex or molecule with a partly filled d shell, where ωB97X-D3(BJ) finds that lower. Those states were tested for stability only in that functional, from which the others start. The d⁰ molecules of Cr, Ru and Os were tested too, unless a doubt says otherwise, but are taken as open shells only where all four functionals prefer that by 8 kJ/mol or more, since exact exchange favours it. Other singlet molecules are restricted and untested. r²SCAN has no exact exchange, and usually puts barriers too low. Spin–orbit coupling is left out, but for the levels of free O, OH and halogen atoms, which are from separate first-order PBE0 runs in our DFT code.", "CCSD(T)": "On restricted Hartree–Fock orbitals with a frozen core, in def2-TZVPP, plus MP2's change on going to def2-QZVPP. It isn't extrapolated to a complete basis. Transition metals' outer s and p shells, and the d shells of Ga to Br and In to I, are correlated in these valence bases with no counterpoise correction, which overbinds their saddles and complexes (by up to 26 kJ/mol, or 39%, in a few tests in MP2).", "thermal_terms": "Ideal gases at 1 bar, of rigid rotors with unscaled harmonic vibrations, each in one conformer. The entropy of modes under about 100 cm⁻¹ is damped by Grimme's formula. All the methods share these terms.", "rates": "Transition-state theory from the free reactants over each saddle, with Eckart's tunnelling. That is in series with their meeting, as hard spheres 5 Å across, and with the products' parting, by detailed balance with such a meeting (or for a single product, with its falling apart at kT/h). They're forward rates, in the limit of high pressure, with any complex in a steady state. An error of 10 kJ/mol changes one eightfold at 300 °C. The shared entropies' error can be tenfold too, and isn't in the spread."}, "known_errors": ["Against measurements on small molecules, ωB97M-V missed three of our five marks. Its reaction enthalpies are off by 7 kJ/mol on average (8%) in 27 cases with no transition metal, which passed, and by 20 (24%) in 14 with one, which missed. Its 16 rates of abstraction are off threefold on average, which passed. Its 12 other rates are off twentyfold, and their changes between like cases by 106%, which missed. The worst are its only two of transition metals: Ti(NMe2)4 with NH3 is ten million times too slow, for no known reason, and Fe(CO)4 with H2, which changes spin, 20,000 times too fast. Its 20 activation energies are off by 7 kJ/mol (42%), which missed. In that order CCSD(T), which lacks that Ti case, is off by 6%, 16%, elevenfold, eightfold and 21%. Four more cases have no calculated rate. Nearly all the rates are of silanes and germanes, and none is of Mo, W, Ru, Rh or Ir, nor of an exchange between centres, a silylation, an addition to an oxo or a transfer of O.", "In 47 random cases with a rate, most of them small, a separate search from other random starts gave one over ten times higher in 1 (2%), by 300,000 times, and over ten times lower in 2.", "DFT refines only the potential's lowest saddle for a stage, unless that fails. "], "molecules": {"B(CH3)3": {"spin": "singlet", "reacting_bonds": ["B–C 1.58 Å, order 1.19"], "charges_e": ["B +0.20"], "dipole_D": 0.02, "symmetry_number": 6}, "Si2H6": {"spin": "singlet", "reacting_bonds": ["Si–Si 2.33 Å, order 0.95"], "charges_e": ["Si +0.20"], "dipole_D": 0.0, "symmetry_number": 6}, "CH3B(CH3)SiH3": {"spin": "singlet", "reacting_bonds": ["B–Si 2.03 Å, order 0.97"], "charges_e": ["B +0.11"], "dipole_D": 1.39, "symmetry_number": 2}, "SiH3CH3": {"spin": "singlet", "reacting_bonds": ["Si–C 1.87 Å, order 1.10"], "charges_e": ["Si +0.31"], "dipole_D": 0.83, "symmetry_number": 3}}, "reaction_enthalpy_at_298_K_kJ_mol": {"ωB97M-V": 28.4, "PW6B95-D3(BJ)": 31.4, "PBE0-D3(BJ)": 32.9, "r²SCAN-D4": 31.9, "CCSD(T)": 29.2, "range": "4.5 kJ/mol, 15% of their mean size", "signs": "agree"}, "of_which_zero_point_kJ_mol": 0.4, "reaction_entropy_at_298_K_J_mol_K": 5.9, "ωB97M-V_reaction_free_energy_at_1_bar_kJ_mol": {"100 °C": 25.9, "200 °C": 24.9, "300 °C": 23.8, "400 °C": 22.7}, "paths": [{"whole_spin": "singlet", "tries": 152, "path": "The lowest found. A lower one may exist.", "stages": [{"saddle_between": "the reactants' complex and the products' complex, by descents on the potential, whose saddle is like this one", "imaginary_mode_cm-1": "305i", "enthalpy_over_the_free_reactants_at_298_K_kJ_mol": {"ωB97M-V": 157.1, "PW6B95-D3(BJ)": 150.8, "PBE0-D3(BJ)": 147.9, "r²SCAN-D4": 156.6, "CCSD(T)": 164.7, "range": "16.8 kJ/mol, 11% of their mean size", "signs": "agree"}, "of_which_zero_point_kJ_mol": 17.9, "entropy_at_298_K_J_mol_K": -192.9, "parting": ["B–C 1.96 Å, order 0.48", "Si–Si 2.85 Å, order 0.20"], "forming": ["B–Si 2.07 Å, order 0.82", "Si–C 2.03 Å, order 0.70"], "other_bonds_between_the_two": ["B–Si 2.26 Å, order 0.36"], "charge_on_the_first_reactants_atoms_e": -0.05, "structure_Å": "C 0.00 0.00 0.00; H 1.00 0.44 -0.11; H 0.03 -1.09 -0.02; H -0.30 0.27 1.03; B -0.32 0.27 -1.91; C -0.07 1.82 -2.30; H 0.89 2.18 -1.90; H -0.84 2.56 -2.04; H 0.00 1.84 -3.40; C 0.87 -0.69 -2.42; H 1.86 -0.33 -2.07; H 0.89 -0.66 -3.52; H 0.77 -1.74 -2.13; Si -2.03 -0.61 -2.69; H -3.05 -1.14 -1.74; H -1.60 -1.78 -3.51; H -2.71 0.36 -3.59; Si -1.78 0.94 -0.31; H -1.41 2.17 0.44; H -2.55 0.02 0.56; H -2.73 1.41 -1.34"}]}], "rates": {"°C": [100, 200, 300, 400], "log10_rate_constant_cm3_per_molecule_and_s": {"ωB97M-V": [-38.3, -33.4, -30.2, -27.8], "PW6B95-D3(BJ)": [-37.5, -32.7, -29.6, -27.4], "PBE0-D3(BJ)": [-37.1, -32.4, -29.3, -27.1], "r²SCAN-D4": [-38.3, -33.4, -30.1, -27.8], "CCSD(T)": [-39.4, -34.3, -30.9, -28.4], "range": [2.3, 1.9, 1.6, 1.3]}, "ωB97M-V_log10_chance_per_collision": [-29.0, -24.1, -20.9, -18.6], "ωB97M-V_limited_at_300_°C_by": "a saddle", "ωB97M-V_tunnelling_factor_at_the_highest_saddle": [1.1, 1.0, 1.0, 1.0]}, "run_times": ["search over shapes, conformers and spins, with the learned potential OrbMol-v2, 4 runs (8 to 13 atoms): 14 to 24 s each on 4 vCPUs (AMD EPYC, Intel Xeon).", "ωB97X-D3(BJ) relaxations and vibrations, and single points in four functionals, in PySCF, 4 runs (8 to 13 atoms): 60 to 286 s each on 4 vCPUs (AMD EPYC).", "search for a reaction's path, with the learned potential OrbMol-v2, 2 runs (21 atoms): 458 to 525 s each on 16 vCPUs (AMD EPYC, Intel Xeon).", "ωB97X-D3(BJ) saddle search and vibrations, and single points in four functionals, in PySCF (21 atoms): 952 s on 8 vCPUs (AMD EPYC).", "CCSD(T) in a triple-zeta basis, and MP2 in that and a quadruple-zeta one, in PySCF (21 atoms): 3,474 s on 16 vCPUs (AMD EPYC).", "CCSD(T) in a triple-zeta basis, and MP2 in that and a quadruple-zeta one, in PySCF, 2 runs (13 atoms): 233 to 343 s each on 8 vCPUs (AMD EPYC).", "CCSD(T) in a triple-zeta basis, and MP2 in that and a quadruple-zeta one, in PySCF, 2 runs (8 atoms): 39 to 59 s each on 4 vCPUs (AMD EPYC)."]}